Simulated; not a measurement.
{"series": "Adsorption of OHx on GaN(10-10), with one OH on each top Ga and one H on each top N", "what_changes": "the number of H", "about": "These values are gathered from the members' own records, and the series may have further members that aren't given here. A pair of members is compared in the methods that have both. The methods disagree on it if two put it in opposite orders, each by more than any stated margin, and it's otherwise too close to tell if one is within that margin. Signs are counted likewise. A percentage is null where the mean size is within the margin. Agreement between methods doesn't show that they're right.", "quantities": [{"quantity": "adsorption energy, in eV", "methods_and_checks": ["Plane-wave PAW DFT, with one adsorbate in a periodic slab's cell. A learned potential proposed the poses, r²SCAN+rVV10 relaxed the best, and the other functionals took its lowest structure, which they relaxed again on metals and left as it was elsewhere, so another form may be lower in them. Each value is for the lowest structure found in which the adsorbate stays whole, counted from the clean slab and the free adsorbate, and is negative for binding. A member that reacted in every start, or in effect in its lowest structure, is missing. Reactions weren't searched for and no barrier was calculated, so a member with no remark on a lower product may be only metastable too. Members can also differ in their cell, as each one's coverage shows, and unlike surfaces in their slab's thickness and in how fully they're ended."], "members": [{"member": "O", "note": "1.0 per nm²; O bonded to the surface's Ga at 1.82 Å, with 1 Ga–N bond of the slab opened, reaching below the outermost atoms; its class is unchecked against measurements", "r²SCAN+rVV10": -2.25, "rev-vdW-DF2": -2.55, "RPBE-D3": -2.08, "HSE06-D3": -2.09, "ωB97M-V": -2.08}, {"member": "OH", "note": "1.0 per nm²; hydrogen-bonded; the search also met a lower product of a reaction, at -1.13 eV in r²SCAN+rVV10; its class is unchecked against measurements", "r²SCAN+rVV10": -0.6, "rev-vdW-DF2": -0.62, "RPBE-D3": -0.53, "HSE06-D3": -0.47, "ωB97M-V": -0.47}, {"member": "H2O", "note": "1.0 per nm²; hydrogen-bonded; its class is unchecked against measurements", "r²SCAN+rVV10": -0.68, "rev-vdW-DF2": -0.61, "RPBE-D3": -0.53, "HSE06-D3": -0.62, "ωB97M-V": -0.63}], "agreement": {"margin": 0.05, "all methods": {"on_each_member's_sign": {"agree": 3, "disagree": 0}, "on_each_pair's_order": {"agree": 2, "disagree": 0, "too_close_to_tell": 1}}, "rev-vdW-DF2 against r²SCAN+rVV10": {"on_each_member's_sign": {"agree": 3, "disagree": 0}, "on_each_pair's_order": {"agree": 2, "disagree": 0, "too_close_to_tell": 1}, "mean_difference": -0.0833, "mean_absolute_difference_as_percent_of_the_mean_size": 11.0, "mean_absolute_difference_in_changes_between_members_as_percent_of_their_mean_size": 22.4}, "RPBE-D3 against r²SCAN+rVV10": {"on_each_member's_sign": {"agree": 3, "disagree": 0}, "on_each_pair's_order": {"agree": 2, "disagree": 0, "too_close_to_tell": 1}, "mean_difference": 0.13, "mean_absolute_difference_as_percent_of_the_mean_size": 11.0, "mean_absolute_difference_in_changes_between_members_as_percent_of_their_mean_size": 6.1}, "HSE06-D3 against r²SCAN+rVV10": {"on_each_member's_sign": {"agree": 3, "disagree": 0}, "on_each_pair's_order": {"agree": 3, "disagree": 0}, "mean_difference": 0.117, "mean_absolute_difference_as_percent_of_the_mean_size": 9.9, "mean_absolute_difference_in_changes_between_members_as_percent_of_their_mean_size": 6.1}, "ωB97M-V against r²SCAN+rVV10": {"on_each_member's_sign": {"agree": 3, "disagree": 0}, "on_each_pair's_order": {"agree": 3, "disagree": 0}, "mean_difference": 0.117, "mean_absolute_difference_as_percent_of_the_mean_size": 9.9, "mean_absolute_difference_in_changes_between_members_as_percent_of_their_mean_size": 7.3}}}]}